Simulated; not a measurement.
{"formula": "IrO2F", "space_group": "Cc", "property": "orbital make-up of the electronic states", "method": {"name": "r²SCAN, with Löwdin's projections of the states", "program": "our DFT code", "known_error": "In our tests on 61 crystals, our DFT code and VASP agreed within 0.05 eV on a centre and 1 point on a share nine times in ten, but another choice of orbitals often changes a share by 10 to 60% of itself, and typically moves a centre by 0.1 eV, or by 0.3 for an early metal's d and 0.7 for a metal's p."}, "notes": ["Our DFT code projects the states on free atoms' orbitals, made orthogonal by Löwdin's method, and our own script averages over energy, so counts and shares are approximate.", "A shell's centre is the mean energy of the middle 80% of its filled states, over all its element's atoms, and its marks are the means around their 10% and 90% points. Its count includes its share of the bonds, so a formally empty shell has one too.", "What a shell has below the lowest energy that is counted, as in the 2s bands of N, O and F, is left out, so its count can be short.", "Energies are from the Fermi level, and states are counted down to −12 eV. A shell may have gaps between its marks, so its centre is a mean and needn't be a level. Weight in a distant band can pull a mark far out, and the centre too.", "Densities of states are of both spins, and are converged to about 5%, except beside narrow peaks and in dips. Those at the Fermi level are averaged over about 0.1 eV, so beside a steep edge they take in its tail.", "The rest of the states lies in shells that aren't named, such as most elements' outer s, or in no orbital, as between the atoms. Most metals' empty p shells aren't projected on, so their neighbours' counts and shares take in part of that weight.", "These states are calculated without spin–orbit coupling, which would split Ir 5d."], "caution": "The crystal's structure or ground state is in some doubt; see the notes after the results.", "values": {"filled_shells": {"Ir 5d": {"electrons_per_atom": 6.4, "centre_eV": -4.53, "lower_mark_eV": -8.3, "upper_mark_eV": -0.6}, "O 2p": {"electrons_per_atom": 4.7, "centre_eV": -4.62, "lower_mark_eV": -8.1, "upper_mark_eV": -1.2}, "F 2p": {"electrons_per_atom": 5.6, "centre_eV": -5.28, "lower_mark_eV": -7.9, "upper_mark_eV": -3.2}}, "states_at_the_fermi_level_per_eV_per_atom": 0.14, "mean_states_per_eV_per_atom_in_ranges_from_the_fermi_level": {"−1.5 to 0 eV": 0.55, "−0.3 to 0 eV": 0.5, "0 to 0.3 eV": 0.26, "0 to 1.5 eV": 0.33}, "shares_at_the_fermi_level_percent": {"Ir 5d": 49, "O 2p": 44, "F 2p": 4, "the rest": 3}, "states_at_the_fermi_level_per_eV_per_atom_of_its_element": {"Ir 5d": 0.28, "O 2p": 0.13, "F 2p": 0.025}}, "structure": {"cell": {"a": 8.329, "b": 4.998, "c": 5.238, "beta": 122.53}, "sites": [["Ir", "4a", 0, 0.2225, 0], ["O", "4a", 0.0599, 0.0965, 0.7184], ["O", "4a", 0.2394, 0.3669, 0.2475], ["F", "4a", 0.4192, 0.0779, 0.7555]], "relaxed_in": "r²SCAN", "starting_structure": "a guess, made by putting other elements into another crystal's structure, and relaxing or resizing it with learned potentials"}, "ground_state": {"method": "r²SCAN", "program": "our DFT code", "energy_above_hull_meV_per_atom": 54, "magnetic_order": "none"}, "notes_on_the_results": {"notes": ["Within 1.5 eV of the Fermi level the density of states, per eV and atom and averaged over about 0.1 eV, is highest (0.95) at +0.40 eV. It stays above half of that from +0.23 to +0.58 eV. Within 1.5 eV of the Fermi level it is lowest (0.000) at the upper end of that range.", "The remaining notes are on the crystal's structure and ground state.", "The ground state's bands, in r²SCAN, touch or overlap only slightly, and that functional can close a real gap.", "Spin–orbit coupling takes the ground state's density of states at the Fermi level from 0.14 to 0.28 per eV per atom."]}, "run_times": {"this_property": ["Our DFT code, r²SCAN single point with density of states (8 atoms, 648 k-points, 3,840-point k-mesh for the density of states): 39 s on 16 vCPUs (AMD EPYC)."]}}